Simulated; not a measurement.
{"material": "Fddd Sc₂Te₃(001) on Amm2 BaTiO₃(010)", "family": "junctions of semiconductors and insulators", "design": {"substrate": "BaTiO3 Amm2", "film": "Sc2Te3", "fit": 1}, "method": "One abrupt interface between two stoichiometric slabs in vacuum, at 0 K, with the film strained to the substrate. Indices are on the axes of each space group's standard setting. Each crystal was relaxed beforehand in r²SCAN+rVV10 in VASP. The learned potential PET-MAD ranked its faces and endings, and with D3 chose the arrangement, and but for magnetic metals and some other magnets set the film's thinning and inner displacements and each slab's far face, which DFT holds as they are. r²SCAN+rVV10 in our DFT code (PAW, 480 eV, dipole correction) relaxed up to 6 Å on each side of the interface, and the same atoms of each slab alone, for up to three pairs of endings. The values are those of the pair with the highest work of separation less the cost of its two cuts, which is the potential's less what the bare slabs gain in DFT. Band edges are those of the unstrained bulk crystals in HSE06, plus any spin–orbit shift from r²SCAN in VASP, lined up by the atoms' potentials in each slab's middle, and followed to the interface along any field there.", "check_against_measurements": {"summary": "The valence offsets were compared with published measurements on 103 pairs, whatever face was measured, and the conduction offsets on 40, many of them derived from measured gaps. They were 0.91 and 0.93 eV off (root mean square). Half of the valence offsets were within 0.38 eV, but 19 missed by over 1 eV, and the worst by 3.9 eV. Sorted afterwards, those with a face that is said to be made neutral by a partly filled plane, or with a warning of a field, did no better than predicting no change, and those with a gap of over 6 eV were about 1.2 eV off. The work and the dipole are unchecked. About a fifth of the library was added after this comparison: most of its magnets, ordered alloys and semimetals, every crystal of over 24 atoms, and those with Pr, Nd or a noble gas.", "properties": {"valence offset": {"bar": "missed, with a mean error in a change of 0.92 eV, against a bar of 0.35 and 1.76 for predicting no change", "least_change_taken_as_resolved": "0.95 eV"}, "conduction offset": {"bar": "missed, with a mean error in a change of 0.70 eV, against a bar of 0.35 and 1.42 for predicting no change", "least_change_taken_as_resolved": "0.95 eV"}}}, "warnings": ["Nothing tests how far the two crystals would react in time, or whether this interface could be grown. Other faces, endings or oxygen contents can give very different values."], "caution": "Some of these results are doubtful; see the notes after them.", "substrate": {"formula": "BaTiO3", "space_group": "Amm2", "lattice_lengths_A": [3.972, 5.668, 5.683], "face": "(010)", "cells_in_the_ending": 1, "outer_planes_before_relaxing": "O, BaTiO at 1.4 Å, O₂ at 2.8 Å (the cut goes through a plane of O₂, and leaves it partly filled, with O)", "on_the_relaxed_bare_face": "each element's outermost atom lies at a depth of 0.0 Å for O, 1.1 Å for Ba and 1.2 Å for Ti", "hse06_gap_eV": 3.52, "r2scan_rvv10_gap_without_spin_orbit_coupling_eV": 2.44, "spin_orbit_coupling_included": true, "bare_ionisation_energy_eV": 6.99, "bare_electron_affinity_eV": 3.47}, "film": {"formula": "Sc2Te3", "space_group": "Fddd", "lattice_lengths_A": [8.261, 11.688, 24.725], "face": "(001)", "cells_in_the_ending": 1, "outer_planes_before_relaxing": "ScTe₂, Sc₂Te₂ at 2.1 Å", "on_the_relaxed_bare_face": "each element's outermost atom lies at a depth of 0.0 Å for Te and 0.5 Å for Sc", "note": "The lattice lengths are the unstrained crystal's, and the bare levels the strained film's.", "hse06_gap_eV": 0.33, "r2scan_rvv10_gap_without_spin_orbit_coupling_eV": 0.25, "spin_orbit_coupling_included": true, "bare_ionisation_energy_eV": 4.61, "bare_electron_affinity_eV": 4.29}, "fit": "1 cell of Sc₂Te₃(001) on 2 of BaTiO₃(010), with [1-10] along [10-1], in 45.1 Å² and 110 atoms; the film is strained by −2.8% and −3.8% in the plane and +2.0% along its normal", "values": {"valence_offset_eV": 3.09, "conduction_offset_eV": -0.09, "work_of_separation_J_per_m2": 1.28, "shortest_distance_across_A": 1.92, "interface_dipole_eV": 0.72, "alignment": "between types I and II, as the two conduction edges are nearly level"}, "standard_errors": {}, "definitions": {"valence_offset_eV": "The film's valence edge less the substrate's.", "conduction_offset_eV": "The film's conduction edge less the substrate's.", "work_of_separation_J_per_m2": "The energy to part the interface into two relaxed slabs, with the film still strained.", "shortest_distance_across_A": "The shortest distance between an atom of the substrate and one of the film.", "interface_dipole_eV": "How far joining raises the film's levels against the substrate's, from where a common vacuum level puts them."}, "search": ["the learned potential PET-MAD, with D3's dispersion, relaxed 32 placings, and has a work of separation of 1.33 J/m² for this one", "BaTiO₃ ends, before relaxing and in one cell of its face, in O, BaTiO at 1.4 Å, O₂ at 2.8 Å (the cut goes through a plane of O₂, and leaves it partly filled, with O)", "Sc₂Te₃ ends, before relaxing and in one cell of its face, in ScTe₂, Sc₂Te₂ at 2.1 Å"], "other_endings": [], "bonding": "shortest distance across 1.92 Å (Sc–O, the film's atom first); contacts within 1.17 times their covalent radii and 0.7 Å of both atoms' shortest: Sc–O 2.2 per nm² at 1.92 Å, Te–Ti 4.4 per nm² at 3.32–3.43 Å, Te–Ba 8.9 per nm² at 3.65–3.68 Å", "structure": {"cell_A": [[3.972, 5.683, 0.0], [-3.972, 5.683, 0.0], [0.0, 0.0, 57.6]], "symbols": "O Ba Ti O O O Ba Ti O O O Ba Ti O O O Ba Ti O O O Ba Ti O O O Ba Ti O O O Ba Ti O O O Ba Ti O O O Ba Ti O O O Ba Ti O O O Ba Ti O O O Ba Ti O O O Ba Ti O O O Ba Ti O O Te Te Sc Sc Te Te Sc Sc Te Te Te Te Sc Sc Te Te Sc Sc Te Te Te Te Sc Sc Te Te Sc Sc Te Te Te Te Sc Sc Te Te Sc Sc Te Te", "substrate_atoms": 70, "positions_from_the_learned_potential_A": [[-1.99, 7.1, 6.69], [0.0, 0.01, 7.75], [-1.98, 8.31, 7.93], [-0.0, 3.01, 7.84], [-1.99, 7.2, 9.35], [1.98, 4.43, 9.23], [0.0, 2.85, 10.73], [1.99, 5.6, 10.68], [-0.0, 0.06, 10.68], [1.99, 4.35, 12.09], [-1.99, 7.2, 12.14], [-0.0, 0.01, 13.53], [-1.99, 8.47, 13.53], [-0.0, 2.92, 13.53], [-1.99, 7.2, 14.93], [1.99, 4.35, 14.97], [-0.0, 2.85, 16.37], [1.99, 5.62, 16.37], [-0.0, 0.08, 16.37], [1.99, 4.35, 17.76], [-1.99, 7.2, 17.81], [-0.0, 0.01, 19.2], [-1.99, 8.47, 19.2], [-0.0, 2.92, 19.2], [-1.98, 7.21, 20.59], [1.99, 4.36, 20.7], [-0.03, 2.87, 22.01], [1.93, 5.65, 22.06], [0.03, 0.08, 22.07], [2.0, 4.42, 23.55], [-1.98, 7.24, 23.42], [-0.01, 0.02, 25.0], [-2.02, 8.46, 24.72], [0.05, 2.99, 24.84], [-1.97, 7.16, 26.11], [1.98, 7.1, 6.69], [0.0, 5.69, 7.75], [2.0, 8.31, 7.93], [-0.0, 8.7, 7.84], [1.99, 7.2, 9.35], [-1.99, 4.43, 9.23], [0.0, 8.54, 10.73], [-1.98, 5.6, 10.68], [-0.0, 5.75, 10.68], [-1.99, 4.35, 12.09], [1.99, 7.2, 12.14], [-0.0, 5.69, 13.53], [1.99, 8.47, 13.53], [-0.0, 8.6, 13.53], [1.99, 7.2, 14.93], [-1.99, 4.35, 14.97], [-0.0, 8.53, 16.37], [-1.99, 5.62, 16.37], [-0.0, 5.76, 16.37], [-1.99, 4.35, 17.76], [1.99, 7.2, 17.81], [-0.0, 5.69, 19.2], [1.99, 8.47, 19.2], [-0.0, 8.6, 19.2], [1.99, 7.2, 20.59], [-1.98, 4.35, 20.68], [0.0, 8.55, 22.01], [-2.05, 5.61, 22.06], [0.04, 5.77, 22.07], [-1.96, 4.46, 23.5], [2.0, 7.22, 23.39], [-0.0, 5.7, 25.0], [1.95, 8.35, 24.86], [0.01, 8.67, 24.84], [2.0, 7.12, 26.04], [0.0, 1.39, 50.91], [0.01, 7.3, 50.91], [0.01, 10.03, 50.34], [-1.98, 7.18, 48.82], [1.85, 4.34, 48.59], [-1.83, 4.35, 48.58], [1.99, 7.18, 48.8], [0.01, 10.02, 46.58], [-0.0, 7.16, 46.64], [0.02, 1.53, 46.64], [-1.96, 4.38, 44.54], [1.97, 4.3, 44.54], [1.99, 7.18, 44.51], [0.01, 10.02, 42.45], [0.06, 1.5, 42.43], [-0.04, 7.18, 42.43], [0.01, 4.34, 42.42], [2.0, 7.18, 40.36], [2.01, 4.3, 40.33], [-1.99, 4.38, 40.33], [-0.01, 7.22, 38.24], [0.02, 1.46, 38.24], [0.01, 4.34, 38.2], [1.99, 7.18, 36.15], [-2.03, 4.34, 36.13], [2.05, 4.34, 36.13], [-1.98, 7.18, 36.11], [0.01, 4.34, 34.05], [-0.01, 1.46, 34.02], [0.02, 7.23, 34.02], [2.01, 4.38, 31.96], [-2.0, 4.31, 31.96], [-1.98, 7.19, 31.93], [0.0, 4.34, 29.84], [0.13, 7.19, 29.93], [-0.12, 1.5, 29.92], [0.01, 10.03, 29.82], [-1.97, 7.23, 28.02], [-1.98, 4.31, 27.75], [1.99, 4.39, 27.77]], "relaxed_positions_A": [[-1.99, 7.1, 6.69], [0.0, 0.01, 7.75], [-1.98, 8.31, 7.93], [-0.0, 3.01, 7.84], [-1.99, 7.2, 9.35], [1.98, 4.43, 9.23], [0.0, 2.85, 10.73], [1.99, 5.6, 10.68], [-0.0, 0.06, 10.68], [1.99, 4.35, 12.09], [-1.99, 7.2, 12.14], [0.0, 0.01, 13.53], [-1.99, 8.47, 13.53], [0.0, 2.92, 13.53], [-1.99, 7.2, 14.93], [1.99, 4.35, 14.97], [0.0, 2.85, 16.37], [1.99, 5.62, 16.37], [0.0, 0.08, 16.37], [1.99, 4.35, 17.76], [-1.99, 7.2, 17.81], [0.0, 0.01, 19.2], [-1.99, 8.47, 19.2], [0.0, 2.92, 19.2], [-1.98, 7.21, 20.58], [1.99, 4.36, 20.68], [-0.02, 2.87, 22.01], [1.93, 5.65, 22.06], [0.03, 0.08, 22.06], [2.0, 4.42, 23.54], [-1.98, 7.23, 23.4], [-0.01, 0.01, 24.99], [-2.01, 8.44, 24.73], [0.05, 2.97, 24.82], [-1.97, 7.15, 26.1], [1.98, 7.1, 6.69], [0.0, 5.69, 7.75], [2.0, 8.31, 7.93], [-0.0, 8.7, 7.84], [1.99, 7.2, 9.35], [-1.99, 4.43, 9.23], [0.0, 8.54, 10.73], [-1.98, 5.6, 10.68], [-0.0, 5.75, 10.68], [-1.99, 4.35, 12.09], [1.99, 7.2, 12.14], [0.0, 5.69, 13.53], [1.99, 8.47, 13.53], [0.0, 8.6, 13.53], [1.99, 7.2, 14.93], [-1.99, 4.35, 14.97], [0.0, 8.53, 16.37], [-1.99, 5.62, 16.37], [0.0, 5.76, 16.37], [-1.99, 4.35, 17.76], [1.99, 7.2, 17.81], [0.0, 5.69, 19.2], [1.99, 8.47, 19.2], [0.0, 8.6, 19.2], [1.99, 7.19, 20.58], [-1.98, 4.35, 20.66], [0.0, 8.56, 22.01], [-2.04, 5.62, 22.06], [0.04, 5.77, 22.06], [-1.97, 4.46, 23.49], [2.0, 7.22, 23.37], [-0.0, 5.7, 24.99], [1.96, 8.35, 24.84], [-0.0, 8.66, 24.81], [1.99, 7.11, 26.02], [0.0, 1.38, 50.94], [0.01, 7.29, 50.94], [0.01, 10.02, 50.38], [-1.98, 7.18, 48.85], [1.85, 4.33, 48.62], [-1.83, 4.34, 48.61], [1.99, 7.18, 48.83], [0.01, 10.02, 46.61], [-0.0, 7.15, 46.67], [0.02, 1.52, 46.67], [-1.96, 4.38, 44.57], [1.97, 4.29, 44.57], [1.99, 7.17, 44.54], [0.01, 10.01, 42.48], [0.06, 1.49, 42.46], [-0.04, 7.17, 42.47], [0.01, 4.33, 42.45], [2.0, 7.18, 40.39], [2.01, 4.3, 40.36], [-1.99, 4.37, 40.36], [-0.01, 7.22, 38.27], [0.02, 1.45, 38.27], [0.01, 4.34, 38.23], [1.99, 7.18, 36.18], [-2.03, 4.33, 36.16], [2.05, 4.34, 36.16], [-1.98, 7.17, 36.14], [0.01, 4.33, 34.08], [-0.01, 1.45, 34.05], [0.02, 7.22, 34.05], [2.01, 4.36, 31.95], [-2.0, 4.3, 31.96], [-1.98, 7.17, 31.95], [0.0, 4.33, 29.85], [0.13, 7.18, 29.93], [-0.12, 1.48, 29.92], [0.01, 10.02, 29.82], [-1.98, 7.2, 28.02], [-1.98, 4.29, 27.74], [1.99, 4.36, 27.76]], "largest_force_eV_per_A": 0.014}, "notes_on_the_results": {"warnings": ["BaTiO₃'s bare levels, and so the dipole, are those of its partly filled plane, and may be far from a real surface's. So may the line-up, where the crystals hardly bond.", "r²SCAN all but closes Sc₂Te₃'s gap, so its edges are less sure."]}, "run_times": ["structure search with the learned potential PET-MAD and D3 (110 atoms): 221 s on 16 vCPUs (AMD EPYC).", "r²SCAN+rVV10 potentials and edges of a bulk crystal in our DFT code, 2 runs (5 to 20 atoms): 17 to 26 s each on 16 vCPUs (Intel Xeon).", "HSE06 band edges of a bulk crystal in our DFT code (5 atoms): 19 s on 16 vCPUs (Intel Xeon).", "HSE06 band edges of a bulk crystal in our DFT code (20 atoms): 36 s on 60 vCPUs (AMD EPYC).", "r²SCAN+rVV10 relaxation of a slab in our DFT code, 3 runs (40 to 110 atoms): 103 to 1,183 s each on 16 vCPUs (Intel Xeon).", "r²SCAN+rVV10 single point of a slab in our DFT code, 3 runs (40 to 110 atoms): 66 to 390 s each on 16 vCPUs (Intel Xeon)."]}